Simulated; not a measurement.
{"formula": "In2GeS4", "space_group": "Pnma", "property": "Seebeck coefficient against doping and temperature", "of": {"carriers": "electrons"}, "method": {"name": "Boltzmann equation at a constant relaxation time, on HSE06's bands with spin–orbit coupling, as our own script fitted them to its levels and r²SCAN's", "program": "The DFT code and BoltzTraP2 26.3.1", "known_error": "In our tests on 16 doped crystals with gaps under 1 eV in r²SCAN, it missed 66 measured coefficients by 20 μV/K in the median, and nine in ten by under 70. Our checks add no k-points between the lines that a note describes, so a value can occasionally be off by several times what they show, above all where many bands cross near an edge, as in a supercell."}, "notes": ["Each mass is that of one parabolic band with as many electrons and the same conductivity or Seebeck coefficient.", "The values without an axis are for grains of all orientations side by side.", "While one sign of carrier conducts, the coefficient depends on how the relaxation time changes with energy, and not on its length. The second set of values has scattering in proportion to the density of states, which in doped crystals missed measurements by more, nearly always falling short, and sometimes had the wrong sign.", "Doping only moves the Fermi level in the static crystal's bands, which is crude at 10²¹ per cm³. Phonon drag and polarons are left out, and whether the crystal can be so doped or so heated isn't calculated."], "caution": "Some of these results are doubtful; see the notes after them.", "structure": {"cell": {"a": 12.707, "b": 3.891, "c": 12.839}, "sites": [["In", "4c", 0.0711, 0.25, 0.0955], ["In", "4c", 0.1247, 0.25, 0.6371], ["Ge", "4c", 0.3189, 0.25, 0.8662], ["S", "4c", 0.0889, 0.25, 0.4478], ["S", "4c", 0.265, 0.25, 0.1877], ["S", "4c", 0.3803, 0.25, 0.4741], ["S", "4c", 0.4673, 0.25, 0.7421]], "relaxed_in": "r²SCAN", "starting_structure": "a guess, made by putting other elements into another crystal's structure, and relaxing or resizing it with learned potentials"}, "values": {"net_doping_per_cm3": [1e+18, 1e+19, 1e+20, 1e+21], "seebeck_coefficient_microvolt_per_K": {"300 K": [-335, -153, -43, null], "600 K": [-427, -235, -85, null], "900 K": [-486, -291, -127, null]}, "seebeck_coefficient_with_scattering_by_density_of_states_microvolt_per_K": {"300 K": [-288, -112, -20, null], "600 K": [-373, -183, -41, null], "900 K": [-424, -230, -64, null]}, "seebeck_coefficient_by_axis_microvolt_per_K": {"a": {"300 K": [-337, -155, -46, null], "600 K": [-430, -238, -88, null], "900 K": [-489, -294, -129, null]}, "b": {"300 K": [-334, -152, -42, null], "600 K": [-426, -234, -84, null], "900 K": [-485, -291, -129, null]}, "c": {"300 K": [-333, -151, -42, null], "600 K": [-424, -233, -83, null], "900 K": [-481, -287, -121, null]}}, "conductivity_over_relaxation_time_1e18_per_ohm_m_s": {"300 K": [0.098, 0.95, 8.0, null], "600 K": [0.091, 0.89, 7.7, null], "900 K": [0.084, 0.83, 7.3, null]}, "conductivity_over_relaxation_time_by_axis_1e18_per_ohm_m_s": {"a": {"300 K": [0.097, 0.96, 8.4, null], "600 K": [0.092, 0.91, 8.1, null], "900 K": [0.087, 0.86, 7.7, null]}, "b": {"300 K": [0.13, 1.3, 11, null], "600 K": [0.12, 1.2, 10, null], "900 K": [0.11, 1.1, 9.8, null]}, "c": {"300 K": [0.062, 0.6, 4.8, null], "600 K": [0.056, 0.55, 4.6, null], "900 K": [0.051, 0.5, 4.3, null]}}, "undoped_seebeck_coefficient_microvolt_per_K": {"600 K": -639, "900 K": -446}, "undoped_seebeck_coefficient_with_scattering_by_density_of_states_microvolt_per_K": {"600 K": -1065, "900 K": -719}, "undoped_seebeck_coefficient_by_axis_microvolt_per_K": {"a": {"600 K": -1048, "900 K": -768}, "b": {"600 K": -363, "900 K": -212}, "c": {"600 K": -784, "900 K": -634}}, "undoped_conductivity_over_relaxation_time_1e18_per_ohm_m_s": {"600 K": 1.3e-05, "900 K": 0.0016}, "undoped_conductivity_over_relaxation_time_by_axis_1e18_per_ohm_m_s": {"a": {"600 K": 1.1e-05, "900 K": 0.0014}, "b": {"600 K": 2.1e-05, "900 K": 0.0026}, "c": {"600 K": 7.7e-06, "900 K": 0.00088}}, "undoped_carriers_of_each_sign_per_cm3": {"600 K": 110000000000000.0, "900 K": 1.5e+16}, "fermi_level_above_the_conduction_band_bottom_eV": {"300 K": [-0.03, 0.05, 0.24, null], "600 K": [-0.13, 0.01, 0.23, null], "900 K": [-0.24, -0.05, 0.2, null]}, "conductivity_mass_in_electron_masses": {"300 K": [0.29, 0.3, 0.35, null], "600 K": [0.31, 0.32, 0.37, null], "900 K": [0.34, 0.34, 0.39, null]}, "seebeck_mass_in_electron_masses": {"300 K": [0.29, 0.29, 0.31, null], "600 K": [0.3, 0.3, 0.32, null], "900 K": [0.31, 0.32, 0.35, null]}, "highest_power_factor_over_relaxation_time_1e10_W_per_m_K2_s": {"300 K": 2.2, "600 K": 7.7, "900 K": 17}, "doping_at_that_power_factor_per_cm3": {"300 K": 1e+19, "600 K": 4e+20, "900 K": 5e+20}, "seebeck_coefficient_at_that_power_factor_microvolt_per_K": {"300 K": -137, "600 K": -56, "900 K": -80}, "with_a_coefficient_of_at_least_100_microvolt_per_K": {"highest_power_factor_over_relaxation_time_1e10_W_per_m_K2_s": {"600 K": 6.2, "900 K": 12}, "doping_at_that_power_factor_per_cm3": {"600 K": 4e+19, "900 K": 2e+20}, "seebeck_coefficient_at_that_power_factor_microvolt_per_K": {"600 K": -136, "900 K": -101}}, "gap_of_these_bands_eV": 1.3}, "ground_state": {"method": "r²SCAN", "program": "dft", "energy_above_hull_meV_per_atom": 43, "magnetic_order": "none"}, "notes_on_the_results": {"notes": ["The bands are r²SCAN's, corrected by a fit to HSE06's own levels at 34 k-points. Near the edges the fit misses a point that is left out of it by about 1 meV, on average.", "The bands have a gap of 1.30 eV, against a gap of 0.91 eV in r²SCAN with spin–orbit coupling.", "The sums count the calculated bands' states within 1.2 eV of the band edges, with BoltzTraP2's limit on the Fermi function's argument (fd._FD_XMAX) set to 60. For the second set, our script finds the mean squared velocity at each energy in bins of 0.005 meV, on up to eight randomly shifted k-meshes.", "BoltzTraP2 interpolated the bands from 337 k-points that symmetry leaves distinct, and misses further points near the edges by about 1 meV. The crystal's lattice planes lie up to 12.8 Å apart, so each k-point near a band edge was put on a line of 16 across the zone, at right angles to those planes. As a check, the sums were repeated with lines of half as many, and with a Fourier series that is smoother from one line to the next, each time with other random shifts. That changes the given tables of Seebeck coefficients and conductivities by 2% or less, with a coefficient's size taken as at least 86 μV/K and at most 500.", "The undoped values hang on the gap, and the coefficient above all on the assumption that electrons and holes have the same relaxation time. At 600 and 900 K they hold only for a perfect crystal, since a real one's defects can outnumber so few carriers. At 300 K so few carriers cross the gap that they aren't given.", "A null Seebeck coefficient at one doping is where the Fermi level would lie over 0.5 eV beyond the gap, which wasn't calculated.", "The highest power factor is sought among the dopings of 10¹⁷ to 10²¹ per cm³ that give the coefficient the carriers' own sign, and leave the Fermi level within 0.5 eV of the gap. At 600 and 900 K it is still rising at one of those limits. At 600 and 900 K its coefficient is under 100 μV/K in size, so the carriers' own conduction of heat would leave a poor thermoelectric.", "The remaining notes are on the crystal's structure and ground state.", "At its size, the gap in r²SCAN is typically 20 to 40% too narrow, by our tests, and can be under half the real one."]}, "run_times": {"this_property": ["r²SCAN+SOC single point with band energies, 5 runs (28 atoms, 32 k-points): from 17 s (bands at 4 k-points) to 3.1 min (bands at 59 k-points) on 16 vCPUs, summing to 7.1 min.", "Gaussian-process model of a hybrid's correction to the bands, 3 runs: 1 to 2 s each on 4 vCPUs (AMD EPYC), summing to 4 s.", "HSE06+SOC single point with band energies, 5 runs (28 atoms, 6 k-points, bands at 6 k-points, light settings): 3.1 to 4.3 min each on 32 vCPUs (Intel Xeon), summing to 19 min.", "r²SCAN+SOC single point with band energies, 4 runs (28 atoms, 32 k-points): from 3.8 min (bands at 60 k-points) to 9.0 min (bands at 59 k-points) on 16 vCPUs (Intel Xeon), summing to 22 min.", "BoltzTraP2, band interpolation and Boltzmann transport, 3 runs (28 atoms, 11 bands): from 10 s (188 irreducible k-points) to 16 s (337 irreducible k-points) on 4 vCPUs (AMD EPYC), summing to 38 s.", "Together these used 18 vCPU-hours."]}}